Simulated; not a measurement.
{"material": "amorphous Ta₄₂Si₃₁Al₂₇ oxide", "family": "silicate, aluminate and oxynitride glasses", "design": {"Al": 27, "Mg": 0, "Sr": 0, "La": 0, "Y": 0, "Sc": 0, "Ta": 42, "Ti": 0, "nitrogen": 0}, "nominal_atomic_percent": {"Ta": 13.66, "Si": 10.08, "Al": 8.78, "O": 67.48}, "method": "One small cell of this glass, which a learned potential quenched from the melt. r²SCAN in the DFT code relaxed the atoms without spin, in a cell whose volume the potential had set, and HSE06 was run on the result. A gap lies between a cell's highest filled and lowest empty levels at Γ, so tail and defect states count. The formation energy is from the elements' crystals and O₂ and N₂ molecules, with no correction. The quench is many orders of magnitude faster than any real melt's, and the glass has no hydrogen or pores, so a deposited film may be denser or lighter. This composition may crystallise or unmix when it is really melted.", "check_against_measurements": "None of these values has been checked against measurements.", "atoms_in_the_cell": {"Al": 7, "O": 54, "Si": 8, "Ta": 11}, "shows_crystalline_order": false, "formation_energy_ev_per_atom": -2.962, "r2scan_gap_ev": 3.905, "hse06_gap_ev": 5.082, "relaxation": {"converged": true, "steps": 19, "energy_change_ev": -0.534, "largest_force_left_ev_per_angstrom": 0.012}, "structure_from_the_learned_potential": {"cubic_cell_side_angstrom": 10.698, "positions_angstrom": {"Al": [[9.931, 5.249, 9.943], [6.003, 9.022, 0.945], [0.573, 6.599, 5.991], [9.56, 9.071, 5.218], [5.952, 1.853, 3.703], [10.211, 2.053, 10.398], [8.281, 6.487, 4.848]], "O": [[5.788, 8.597, 2.609], [6.929, 3.229, 7.25], [7.279, 10.176, 0.624], [7.915, 8.964, 4.675], [7.152, 2.562, 4.722], [6.003, 7.563, 8.177], [2.448, 3.902, 2.318], [1.849, 8.931, 10.478], [3.251, 6.841, 1.396], [9.658, 7.344, 5.745], [10.589, 4.401, 2.72], [6.448, 6.913, 4.968], [0.933, 5.867, 9.787], [0.776, 1.996, 3.254], [8.529, 8.949, 8.916], [8.902, 0.689, 3.041], [8.532, 2.355, 0.14], [1.778, 2.488, 7.461], [8.7, 5.98, 8.936], [2.282, 0.325, 5.774], [8.186, 4.919, 5.601], [5.751, 0.199, 4.28], [4.534, 2.767, 3.316], [4.325, 6.257, 6.76], [9.041, 6.498, 3.27], [1.76, 10.392, 1.914], [4.023, 6.164, 4.096], [9.391, 5.677, 0.793], [4.706, 1.615, 7.277], [0.792, 6.761, 1.906], [2.573, 0.778, 9.406], [0.943, 5.279, 7.101], [4.576, 3.993, 0.797], [9.449, 10.219, 6.548], [6.561, 1.76, 2.067], [3.454, 1.648, 1.156], [4.48, 9.714, 0.398], [3.127, 4.052, 9.267], [0.006, 9.668, 4.05], [0.728, 2.792, 0.726], [1.508, 8.012, 6.458], [10.087, 0.966, 8.975], [5.588, 4.493, 5.422], [5.361, 5.296, 9.185], [1.266, 6.088, 4.471], [2.574, 8.545, 3.895], [3.347, 9.741, 7.595], [3.46, 7.013, 9.214], [10.452, 3.646, 9.264], [6.691, 7.597, 0.165], [7.085, 0.823, 8.198], [4.631, 8.711, 5.527], [5.523, 2.696, 9.427], [10.119, 0.485, 0.878]], "Si": [[5.092, 6.005, 5.31], [4.728, 6.532, 8.304], [6.081, 2.115, 8.021], [10.079, 5.882, 2.222], [0.938, 3.286, 2.238], [7.048, 3.804, 5.71], [4.656, 3.992, 9.889], [3.818, 3.051, 1.925]], "Ta": [[6.087, 9.076, 4.344], [1.423, 4.073, 8.388], [7.527, 7.379, 9.262], [8.057, 0.995, 1.353], [2.438, 6.826, 3.233], [8.787, 10.673, 8.174], [0.12, 0.302, 2.724], [2.91, 10.671, 0.415], [2.979, 0.915, 7.52], [2.163, 7.146, 10.596], [2.781, 9.178, 5.791]]}}, "structure_relaxed_by_dft": {"cubic_cell_side_angstrom": 10.698, "positions_angstrom": {"Al": [[9.872, 5.311, 9.996], [5.758, 8.908, 1.031], [0.663, 6.679, 6.014], [9.573, 9.121, 5.427], [6.422, 1.919, 3.61], [10.246, 2.001, 10.253], [8.313, 6.69, 4.887]], "O": [[5.643, 8.514, 2.7], [6.796, 3.466, 7.295], [6.735, 10.289, 0.678], [8.029, 8.679, 4.713], [7.339, 2.642, 4.87], [5.998, 7.575, 8.288], [2.481, 3.464, 2.446], [1.648, 8.857, 10.416], [3.26, 6.851, 1.379], [9.756, 7.397, 5.908], [0.049, 4.416, 2.772], [6.376, 6.987, 5.004], [0.891, 5.848, 9.82], [0.438, 1.88, 3.128], [8.435, 9.298, 9.26], [8.863, 10.377, 2.6], [8.436, 1.637, 10.126], [1.691, 2.56, 7.502], [8.711, 6.276, 9.086], [2.248, 0.447, 5.798], [8.163, 5.119, 5.681], [6.267, 0.202, 4.067], [4.884, 2.533, 3.108], [4.389, 6.252, 6.791], [9.157, 6.503, 3.348], [1.63, 10.224, 1.889], [3.978, 6.218, 4.146], [9.381, 5.566, 0.892], [4.613, 1.753, 7.197], [0.831, 6.774, 1.864], [2.523, 0.755, 9.419], [1.022, 5.342, 7.107], [4.469, 3.841, 0.79], [9.213, 10.218, 6.746], [7.428, 2.061, 2.153], [3.503, 1.374, 1.172], [4.216, 9.406, 0.367], [3.043, 4.079, 9.284], [0.07, 9.823, 4.363], [0.641, 2.903, 0.636], [1.623, 8.089, 6.463], [10.422, 0.982, 8.774], [5.606, 4.506, 5.273], [5.292, 5.289, 9.258], [1.247, 6.217, 4.442], [2.588, 8.609, 3.879], [3.387, 9.852, 7.561], [3.411, 7.035, 9.18], [10.293, 3.724, 9.205], [6.705, 7.603, 0.285], [7.021, 0.96, 7.967], [4.663, 9.008, 5.47], [5.425, 2.68, 9.395], [10.15, 0.656, 0.839]], "Si": [[5.095, 6.014, 5.304], [4.718, 6.528, 8.351], [6.016, 2.231, 7.948], [10.147, 5.856, 2.281], [0.894, 3.181, 2.207], [7.079, 3.948, 5.74], [4.568, 3.964, 9.891], [3.879, 2.798, 1.921]], "Ta": [[6.187, 9.089, 4.342], [1.334, 4.125, 8.418], [7.526, 7.644, 9.375], [8.106, 0.72, 1.143], [2.461, 6.901, 3.235], [8.765, 0.263, 8.358], [0.041, 0.102, 2.739], [2.767, 10.521, 0.37], [2.934, 0.997, 7.544], [2.128, 7.119, 10.61], [2.795, 9.324, 5.768]]}}, "run_times": ["a learned potential's quench at 7 K/ps in LAMMPS, 4 melts to a run, 4 runs (399 to 403 atoms): 3,178 to 4,094 s each on 4 vCPUs (AMD EPYC).", "a learned potential's quench of 6 small cells in LAMMPS (80 atoms): 231 s on 4 vCPUs (AMD EPYC).", "r²SCAN relaxation, 6 runs (80 atoms): 35 to 145 s each on 16 vCPUs (AMD EPYC).", "r²SCAN single point, 6 runs (80 atoms): 7 to 10 s each on 16 vCPUs (AMD EPYC, Intel Xeon).", "HSE06 single point, 6 runs (80 atoms): 14 to 30 s each on 16 vCPUs (AMD EPYC, Intel Xeon)."]}